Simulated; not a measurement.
{"property": "nucleation of a metal on a surface: a small cluster, flat against heaped", "metal": "Al", "atoms": 5, "substrate": "Si(111), with one CH₃ on each top Si atom", "series": ["Al clusters on Si(111), with one CH₃ on each top Si atom, by the number of atoms", "Clusters of 5 atoms on Si(111), with one CH₃ on each top Si atom, by the metal", "Clusters of 5 Al atoms, by the substrate"], "slab": "The slab was cut from the bulk crystal, with 3 bilayers and an H-capped back. The lowest bilayer and its H are held. Its cell has 99 atoms. A cluster on top may be only metastable, and bindings can't be compared between metals here.", "method": "Plane-wave PAW DFT, with a dipole correction, a 2×2 k-mesh and 0.03 eV of Gaussian smearing, from which the energies are extrapolated to none. r²SCAN+rVV10 (cutoff 510 eV) chose the structures. PBEsol (510 eV) and rev-vdW-DF2 (510 eV) relaxed those again wherever they give a value, with no wider search. All are on r²SCAN+rVV10's lattice. In the DFT code each final energy had a search for lower electronic states with collinear spins, which doesn't try every magnetic order. There is no spin–orbit, zero-point or thermal term, and no vibrations were calculated. The free atom is in each method's lowest state, which needn't be the real atom's.", "search": "The learned potentials PET-MAD-S v1.6.0 and PET-OMat-S v1.0.0 (with D3) and a third one relaxed 470 random, grown and altered starts, and any that split or came within 4.3 Å of its periodic image was dropped. r²SCAN+rVV10 at 450 eV on a 1×1 k-mesh shifted off Γ began to relax 16 of their low structures, and went on with 8, of which 4 had the full settings. A potential also chose some of the relaxations' steps, but every structure here ends on DFT's own forces (at most 0.06 eV/Å, or 0.08 in the other relaxed methods).", "definitions": "A cluster is heaped if an atom sits on top of others, or stands over 1.2 Å above one and clearly further from the slab, so an upright one counts. Any other is called flat, and can be tilted, puckered or even three-dimensional. Either may be a saddle. One under which a bond of the slab has parted counts apart, as reacted. Reactions, alloying and defects weren't searched for. But for their difference, the energies are of the lower of flat and heaped, and a positive binding is a gain.", "known_errors": "This method missed our own marks against measurements. In r²SCAN+rVV10, dimers' binding on metals had a median error of 47% (0.09 eV; always guessing the measured median gives 34%), too strong in 6 of 14, with the right sign in 10 of 11 changes over 0.1 eV. Lone atoms' binding, nearly all on metals, had a median error of 26% (0.53 eV; always guessing the measured median gives 15%), too strong in 21 of 26, with the right sign in 48 of 62 changes over 0.1 eV. Whether the flat cluster of six is the lower gave the observed wetting in 50 of 59 pairs, and wrongly said 'wets' in 9 and 'does not wet' in 0, while guessing that metals alone are wetted gets 50. No nitride, silica or passivated face was among these. A search of twice the effort from another seed, on 25 random pairs of this sort, ended over 0.1 eV lower for 8 of 129 structures and as much higher for 1 (by at most 1.2 eV, or 11% of that one's binding against free atoms). It found 6 forms that the first hadn't, and missed 3. With a denser mesh (and a metal one layer thicker) or a wider sheet, the binding per atom of 12 clusters of four against free atoms moved by at most 0.09 eV (2%). Heaped less flat moved by at most 0.11 eV (10% of its mean size), but for one case whose new search missed the lowest heap, by 2.0 eV.", "doubts": ["Some of these results are doubtful; see the notes after them."], "energies_eV": {"heaped less flat, for the whole cluster (positive if flat is lower)": {"r²SCAN+rVV10": 0.03, "PBEsol": -0.06, "rev-vdW-DF2": -0.03}, "binding per atom, against lone adatoms": {"r²SCAN+rVV10": 1.72, "PBEsol": 1.75, "rev-vdW-DF2": 1.56}, "binding of the last atom, against a lone adatom": {"r²SCAN+rVV10": 2.63, "PBEsol": 2.59, "rev-vdW-DF2": 2.42}, "energy per atom over the bulk metal": {"r²SCAN+rVV10": 1.79, "PBEsol": 1.8, "rev-vdW-DF2": 1.55}, "binding per atom, against free atoms": {"r²SCAN+rVV10": 1.95, "PBEsol": 2.01, "rev-vdW-DF2": 1.8}, "binding against two clusters, of 3 and 2 atoms": {"r²SCAN+rVV10": 3.24, "PBEsol": 3.34, "rev-vdW-DF2": 2.97}}, "agreement_on_the_sign": {"heaped less flat, for the whole cluster (positive if flat is lower)": "too close to tell, as a value is within 0.05 eV of zero", "binding per atom, against lone adatoms": "all 3 methods agree"}, "structures_in_r²SCAN+rVV10": {"surface_cell_ang": [[11.53, 0.0], [-5.77, 9.99]], "flat": {"shape": "planar", "raised_atoms": 0, "distances_between_neighbours_ang": [2.47, 2.5, 2.5, 2.57, 2.58, 2.76, 2.77], "each_atom's_nearest_in_the_slab_ang": ["H 3.58", "H 3.12, H 3.46, H 3.51, C 3.59", "H 3.30", "H 3.34", "H 3.33"], "heights_over_the_clean_slab's_highest_atom_but_H_ang": [3.93, 3.49, 3.56, 3.55, 3.64], "largest_move_of_a_slab_atom_but_H_ang": 0.02, "atoms'_Hirshfeld_moments_muB": [0.0, 0.5, -0.1, 0.5, -0.1], "moment_of_the_cell_muB": 1.0, "highest_filled_and_lowest_empty_level_on_the_mesh_from_the_vacuum_eV": [-4.22, -3.7], "binding_within_the_cluster_lifted_off_and_frozen_eV": 9.26, "binding_of_that_frozen_cluster_to_the_slab_eV": 0.5, "distance_to_its_periodic_image_ang": 6.6, "atoms_from_its_middle_ang": ["Al -0.96 0.44 0.30", "Al -1.83 -1.86 -0.14", "Al 0.75 -1.71 -0.07", "Al 0.25 2.60 -0.09", "Al 1.79 0.53 0.00"], "nearest_slab_atoms_ang": ["H -1.62 -1.77 -3.26", "H 0.57 -2.51 -3.27", "H 0.76 -0.75 -3.25", "H 2.48 0.83 -3.25", "H 0.27 1.53 -3.25", "H -1.13 2.61 -3.26", "H -3.24 -2.50 -3.24", "H 2.19 -1.79 -3.25", "H -3.06 -0.74 -3.23", "H 0.57 4.16 -3.24", "H -1.35 0.86 -3.24", "C -2.65 -1.67 -3.63", "C 1.18 -1.68 -3.65"]}, "heaped": {"shape": "three-dimensional", "raised_atoms": 1, "distances_between_neighbours_ang": [2.47, 2.48, 2.59, 2.6, 2.61, 2.83, 2.86, 3.42], "each_atom's_nearest_in_the_slab_ang": ["H 3.05, H 3.29, H 3.33, C 3.44", "H 3.17, H 3.42, H 3.45", "H 3.36", "H 3.13, H 3.26, H 3.50, C 3.52", "H 4.76"], "heights_over_the_clean_slab's_highest_atom_but_H_ang": [3.38, 3.38, 3.41, 3.42, 5.06], "largest_move_of_a_slab_atom_but_H_ang": 0.02, "atoms'_Hirshfeld_moments_muB": [0.0, 0.3, 0.4, 0.0, 0.2], "moment_of_the_cell_muB": 1.0, "highest_filled_and_lowest_empty_level_on_the_mesh_from_the_vacuum_eV": [-4.29, -3.65], "binding_within_the_cluster_lifted_off_and_frozen_eV": 9.19, "binding_of_that_frozen_cluster_to_the_slab_eV": 0.53, "distance_to_its_periodic_image_ang": 7.7, "atoms_from_its_middle_ang": ["Al 1.47 1.23 -0.35", "Al 1.54 -1.36 -0.35", "Al -1.85 -0.93 -0.32", "Al -1.10 1.56 -0.31", "Al -0.06 -0.50 1.33"], "nearest_slab_atoms_ang": ["H 1.03 1.10 -3.37", "H -1.36 2.17 -3.36", "H 0.53 -1.15 -3.35", "H -1.16 0.41 -3.36", "H 2.44 2.16 -3.35", "H 2.66 0.41 -3.35", "H -3.31 -1.15 -3.34", "H 2.96 -2.23 -3.34", "H -0.88 -2.21 -3.34", "C 2.05 1.23 -3.74", "H 0.74 -2.91 -3.34", "H -2.78 1.11 -3.34", "C -1.77 1.23 -3.74"]}}, "lone_adatom": {"binding_against_the_free_atom_eV": {"r²SCAN+rVV10": 0.23, "PBEsol": 0.26, "rev-vdW-DF2": 0.24}, "in_r²SCAN+rVV10": {"each_atom's_nearest_in_the_slab_ang": ["H 2.68, H 3.00, H 3.06"], "heights_over_the_clean_slab's_highest_atom_but_H_ang": [2.86], "largest_move_of_a_slab_atom_but_H_ang": 0.03, "bader_charge_e": 0.05, "atoms'_Hirshfeld_moments_muB": [0.8], "moment_of_the_cell_muB": 1.0, "highest_filled_and_lowest_empty_level_on_the_mesh_from_the_vacuum_eV": [-3.26, -2.9]}}, "free_atom's_unpaired_electrons": {"r²SCAN+rVV10": 1.0, "PBEsol": 1.0, "rev-vdW-DF2": 1.0, "HSE06+D3(BJ)": 1.0}, "bulk_metal_cohesive_energy_eV": {"r²SCAN+rVV10": 3.74, "PBEsol": 3.81, "rev-vdW-DF2": 3.35}, "clean_slab_in_r²SCAN+rVV10": {"band_edges_from_the_vacuum_on_a_3x3_mesh_through_Gamma_eV": [-3.96, -2.72]}, "other_runs": "Those of the lone adatom, the clean slab and the other references are in this pair's record of two atoms, and each smaller cluster's in its own.", "notes_on_the_results": {"doubts": ["The lone adatom is only metastable. A separate search found one that stretches or opens a bond of the surface, and is more strongly bound by 0.65 eV in r²SCAN+rVV10 (74% of its binding), 0.54 eV in PBEsol (68% of its binding) and 0.40 eV in rev-vdW-DF2 (63% of its binding)."]}, "run_times": ["relaxations with a learned potential, and not DFT, 5 runs (104 atoms): 1 to 16 s each on one shared H100.", "search for a cluster's structures on the learned potential PET-MAD-S v1.6.0 (104 atoms): 416 s on 8 vCPUs (Intel Xeon).", "search for a cluster's structures on the learned potential PET-OMat-S v1.0.0 (104 atoms): 512 s on 8 vCPUs (Intel Xeon).", "r²SCAN+rVV10 points of a first look at a cluster, in the DFT code, 4 runs (104 atoms): 74 to 401 s each on 8 vCPUs (AMD EPYC, Intel Xeon).", "r²SCAN+rVV10 points of a first look at a cluster (first steps chosen on PET-MAD-S v1.6.0, corrected to them), in the DFT code, 7 runs (104 atoms): 99 to 233 s each on 8 vCPUs (AMD EPYC, AMD EPYC 9755, Intel Xeon).", "r²SCAN+rVV10 points of a first look at a cluster (first steps chosen on PET-OMat-S v1.0.0, corrected to them), in the DFT code, 5 runs (104 atoms): 70 to 387 s each on 8 vCPUs (AMD EPYC, Intel Xeon).", "r²SCAN+rVV10 points that relax a cluster (first steps chosen on PET-OMat-S v1.0.0, corrected to them), in the DFT code, 2 runs (104 atoms): 80 to 102 s each on 8 vCPUs (AMD EPYC, Intel Xeon).", "r²SCAN+rVV10 points that relax a cluster (first steps chosen on PET-MAD-S v1.6.0, corrected to them), in the DFT code, 3 runs (104 atoms): 112 to 264 s each on 8 vCPUs (AMD EPYC, Intel Xeon).", "r²SCAN+rVV10 points that relax a cluster, in the DFT code (104 atoms): 44 s on 8 vCPUs (AMD EPYC).", "r²SCAN+rVV10 points that relax a cluster, with the search for lower states (first steps chosen on PET-OMat-S v1.0.0, corrected to them), in the DFT code, 2 runs (104 atoms): 390 to 484 s each on 16 vCPUs (AMD EPYC, AMD EPYC 9755).", "r²SCAN+rVV10 points that relax a cluster, with the search for lower states, in the DFT code, 2 runs (104 atoms): 353 to 411 s each on 16 vCPUs (AMD EPYC).", "PBEsol points that relax a cluster, with the search for lower states (first steps chosen on PET-OMat-S v1.0.0, corrected to them), in the DFT code (104 atoms): 166 s on 16 vCPUs (AMD EPYC).", "rev-vdW-DF2 points that relax a cluster, with the search for lower states (first steps chosen on PET-OMat-S v1.0.0, corrected to them), in the DFT code (104 atoms): 333 s on 16 vCPUs (AMD EPYC 9755).", "r²SCAN+rVV10 single points of a cluster lifted off its slab, with the search for lower states, in the DFT code, 2 runs (5 atoms): 83 to 125 s each on 8 vCPUs (AMD EPYC 9755).", "PBEsol points that relax a cluster, with the search for lower states, in the DFT code (104 atoms): 337 s on 16 vCPUs (Intel Xeon).", "rev-vdW-DF2 points that relax a cluster, with the search for lower states, in the DFT code (104 atoms): 256 s on 16 vCPUs (Intel Xeon)."]}